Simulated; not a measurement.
{"title": "Ordered monolayers of R–COOH (R = 12,12,12-trifluorododecyl) on bare Ru(0001)", "method": "Plane-wave PAW DFT in VASP 6.6.1, at 0 K with no vibrations. rev-vdW-DF2 relaxed the structures, and r²SCAN+rVV10, optB88-vdW and BEEF-vdW are single points on those. The three vdW-DFs use VASP's recommended PAW datasets at 500 eV, and r²SCAN+rVV10 harder ones at 600 eV. The single points have real-space projectors, a dipole correction and on a metal a finer mesh of k-points than the relaxations. Smearing is Gaussian, of 0.15 eV on a metal and otherwise 0.03, and energies are extrapolated to none. At each density, rigid molecules with extended chains were packed from random starts, the learned potential PET-MAD-S with D3 relaxed and varied the best of those, and DFT relaxed the lowest few. The free molecule is the lowest of up to four conformers, with its chain extended.", "known_errors": "This kind of calculation missed our marks against measured monolayers, each of which was compared at its measured density, or else at the one with the lowest energy per molecule. For 33 layers the change of work function was off by 0.5 to 0.6 eV (69 to 87%, by the functional), mostly too negative, which is about as poor as guessing one value. Only 8 of those were measured from a clean face, and there rev-vdW-DF2 was off by 0.4 eV (56%). The tilts of 22 were off by 23° (109%), mostly too large. The thicknesses of 13 were off by 18%, and the densities of 18 by 19%, both mostly too small. The energies are unchecked. A second, harder search of 55 random layers found a packing over 0.1 eV lower for 3 of them, by up to 0.3 eV (16%). It moved their changes of work function, which depend strongly on the packing, by about 0.14 eV (12%) on average, and by up to 1.6 eV. Finer k-points moved 16 layers' energies by at most 0.02 eV (0.3% on average). The layer is a perfect crystal with at most three molecules in its cell, on a flat face. So small a cell can space the heads unevenly, which overstates a layer's crowding. A real layer has disordered chains, domains and pinholes, and may rebuild the face, as thiolates do on Cu, Ag and Au by binding adatoms. The search started from the stated form of the head, with acidic protons free to move, so another form may be lower. No barrier to forming the layer, or to its falling apart, was calculated. The energies leave out the entropy that a gas loses on binding, and any solvent, so they don't by themselves say which density forms. ", "face": {"name": "bare Ru(0001)", "made": "The slab was cut from the bulk crystal, with 4 atomic layers. The lowest 2 are held at the bulk's places. It keeps the lattice constants of r²SCAN+rVV10, and was relaxed again in each layer's own cell."}, "molecule": {"formula": "C₁₃H₂₃F₃O₂", "smiles": "OC(=O)CCCCCCCCCCCC(F)(F)F", "R": "12,12,12-trifluorododecyl"}, "equation": "R–COOH → RCOO* + ½ H₂", "notation": "* marks what is on the face, and a negative energy is downhill from the clean face and the gas. A tilt is from the face's normal, and the thickness runs from the clean face's highest atom to each molecule's highest, both other than H, and is averaged over the cell's molecules. The change of work function is that of the vacuum level over the face, against that under the slab.", "layers": [{"molecules_per_nm²": 4.54, "area_per_molecule_Å²": 22.0, "molecules_in_the_cell": 2, "k_points": "5×9", "energy_of_the_equation_per_molecule_eV": {"rev-vdW-DF2": -2.34, "r²SCAN+rVV10": -2.56, "optB88-vdW": -2.87, "BEEF-vdW": -1.82}, "energy_per_area_in_rev-vdW-DF2_eV_per_nm²": -10.6, "change_of_work_function_eV": {"rev-vdW-DF2": 0.36, "r²SCAN+rVV10": 0.38, "optB88-vdW": 0.41, "BEEF-vdW": 0.57}, "work_function_of_the_clean_slab_eV": {"rev-vdW-DF2": 5.34, "r²SCAN+rVV10": 5.16, "optB88-vdW": 5.32, "BEEF-vdW": 5.23}, "tilt_of_each_tail_degrees": [38, 37], "thickness_Å": 15.9, "gauche_bonds_within_the_cell's_tails": 0, "each_molecule's_bonds_to_the_face_Å": ["O–Ru 2.08, O–Ru 2.11", "O–Ru 2.09, O–Ru 2.10"], "packings_relaxed_with_the_potential": 80, "DFT's_other_packings_above_it_eV_per_molecule": [0.09, 0.1]}, {"molecules_per_nm²": 3.97, "area_per_molecule_Å²": 25.2, "molecules_in_the_cell": 1, "k_points": "8×9", "energy_of_the_equation_per_molecule_eV": {"rev-vdW-DF2": -2.29, "r²SCAN+rVV10": -2.47, "optB88-vdW": -2.81, "BEEF-vdW": -1.9}, "energy_per_area_in_rev-vdW-DF2_eV_per_nm²": -9.1, "change_of_work_function_eV": {"rev-vdW-DF2": -0.61, "r²SCAN+rVV10": -0.62, "optB88-vdW": -0.55, "BEEF-vdW": -0.43}, "work_function_of_the_clean_slab_eV": {"rev-vdW-DF2": 5.34, "r²SCAN+rVV10": 5.17, "optB88-vdW": 5.32, "BEEF-vdW": 5.23}, "tilt_of_each_tail_degrees": [45], "thickness_Å": 14.9, "gauche_bonds_within_the_cell's_tails": 0, "each_molecule's_bonds_to_the_face_Å": ["O–Ru 2.09, O–Ru 2.12"], "packings_relaxed_with_the_potential": 72, "DFT's_other_packings_above_it_eV_per_molecule": [0.03, 0.03]}, {"molecules_per_nm²": 3.17, "area_per_molecule_Å²": 31.5, "molecules_in_the_cell": 1, "k_points": "6×9", "energy_of_the_equation_per_molecule_eV": {"rev-vdW-DF2": -2.24, "r²SCAN+rVV10": -2.45, "optB88-vdW": -2.72, "BEEF-vdW": -1.81}, "energy_per_area_in_rev-vdW-DF2_eV_per_nm²": -7.1, "change_of_work_function_eV": {"rev-vdW-DF2": -0.21, "r²SCAN+rVV10": -0.21, "optB88-vdW": -0.16, "BEEF-vdW": -0.05}, "work_function_of_the_clean_slab_eV": {"rev-vdW-DF2": 5.34, "r²SCAN+rVV10": 5.17, "optB88-vdW": 5.32, "BEEF-vdW": 5.23}, "tilt_of_each_tail_degrees": [56], "thickness_Å": 12.9, "gauche_bonds_within_the_cell's_tails": 0, "each_molecule's_bonds_to_the_face_Å": ["O–Ru 2.09, O–Ru 2.10"], "packings_relaxed_with_the_potential": 70, "DFT's_other_packings_above_it_eV_per_molecule": [0.0, 0.03]}], "between_the_densities": {"molecules_per_nm²_with_the_lowest_energy_per_molecule": {"rev-vdW-DF2": 4.54, "r²SCAN+rVV10": 4.54, "optB88-vdW": 4.54, "BEEF-vdW": 3.97}, "one_density_is_within_0.05_eV_of_the_lowest_in_every_method": false, "energy_of_each_added_molecule_eV": {"from 3.17 to 3.97 per nm²": {"rev-vdW-DF2": -2.5, "r²SCAN+rVV10": -2.5, "optB88-vdW": -3.2, "BEEF-vdW": -2.3}, "from 3.97 to 4.54 per nm²": {"rev-vdW-DF2": -2.7, "r²SCAN+rVV10": -3.2, "optB88-vdW": -3.3, "BEEF-vdW": -1.3}}, "note": "An added molecule's energy is a small difference between two layers, which magnifies their errors several times."}, "structure_of_one_layer": {"molecules_per_nm²": 3.97, "cell_Å": [[-5.394, 0.0, 0.0], [0.0, -4.671, 0.0], [0.0, 0.0, 42.0]], "atoms_Å": ["Ru -4.05 -0.78 1.00 held", "Ru -2.70 -1.56 3.13 held", "Ru -4.04 -0.80 5.27", "Ru -2.69 -1.59 7.37", "Ru -1.35 -0.78 1.00 held", "Ru 0.00 -1.56 3.13 held", "Ru -1.35 -0.78 5.27", "Ru -0.03 -1.56 7.30", "Ru -2.70 -3.11 1.00 held", "Ru -1.35 -3.89 3.13 held", "Ru -2.70 -3.13 5.27", "Ru -1.32 -3.91 7.30", "Ru 0.00 -3.11 1.00 held", "Ru -4.05 -3.89 3.13 held", "Ru -0.00 -3.12 5.26", "Ru -4.05 -3.90 7.35", "O -2.73 -1.81 9.47", "C -3.31 -2.80 10.04", "O -3.95 -3.73 9.43", "C -3.17 -2.97 11.53", "C -1.81 -3.61 11.88", "C -1.82 -4.21 13.29", "C -0.46 -4.75 13.74", "C -0.53 -5.53 15.05", "C 0.84 -6.01 15.54", "C 0.76 -6.86 16.81", "C 2.13 -7.31 17.34", "C 2.02 -8.15 18.61", "C 3.38 -8.57 19.17", "C 3.23 -9.35 20.48", "C 4.54 -9.73 21.11", "F 5.29 -8.64 21.47", "F 5.34 -10.46 20.24", "F 4.38 -10.49 22.22", "H -3.27 -1.99 12.02", "H -3.98 -3.62 11.87", "H -1.01 -2.85 11.79", "H -1.58 -4.40 11.15", "H -2.18 -3.46 14.02", "H -2.56 -5.03 13.32", "H -0.05 -5.40 12.95", "H 0.25 -3.90 13.85", "H -1.20 -6.40 14.92", "H -1.00 -4.91 15.84", "H 1.50 -5.14 15.72", "H 1.33 -6.60 14.74", "H 0.14 -7.75 16.62", "H 0.24 -6.29 17.60", "H 2.76 -6.42 17.53", "H 2.66 -7.88 16.55", "H 1.41 -9.05 18.40", "H 1.47 -7.58 19.38", "H 4.01 -7.68 19.34", "H 3.92 -9.19 18.43", "H 2.66 -10.28 20.32", "H 2.68 -8.76 21.23"]}, "run_times": ["rev-vdW-DF2 relaxation of a molecule in VASP, with the learned potential PET-MAD-S choosing the steps, 2 runs (41 atoms): 472 to 849 s each on 32 vCPUs (AMD EPYC).", "single points of a molecule in VASP, in rev-vdW-DF2, optB88-vdW, BEEF-vdW (41 atoms): 527 s on 32 vCPUs (AMD EPYC).", "single points of a molecule in VASP, in r²SCAN+rVV10 (41 atoms): 388 s on 32 vCPUs (Intel Xeon).", "rev-vdW-DF2 relaxation of a molecule in VASP, with the learned potential PET-MAD-S choosing the steps (2 atoms): 160 s on 8 vCPUs (AMD EPYC).", "single points of a molecule in VASP, in rev-vdW-DF2, optB88-vdW, BEEF-vdW (2 atoms): 206 s on 8 vCPUs (AMD EPYC).", "single points of a molecule in VASP, in r²SCAN+rVV10 (2 atoms): 183 s on 8 vCPUs (AMD EPYC).", "search over packings with the learned potential PET-MAD-S and D3 (108 atoms): 701 s on 32 vCPUs (Intel Xeon).", "rev-vdW-DF2 relaxation in VASP, with the learned potential PET-MAD-S choosing the steps, 9 runs (56 to 108 atoms): 788 to 6,210 s each on 32 vCPUs (AMD EPYC, Intel Xeon).", "rev-vdW-DF2 relaxation in VASP, with the learned potential PET-MAD-S choosing the steps, 7 runs (16 to 28 atoms): 678 to 3,980 s each on 16 vCPUs (AMD EPYC).", "single points in VASP, in rev-vdW-DF2, optB88-vdW, BEEF-vdW, 4 runs (56 to 108 atoms): 2,036 to 7,600 s each on 32 vCPUs (AMD EPYC).", "single points in VASP, in r²SCAN+rVV10, 6 runs (16 to 108 atoms): 1,466 to 9,522 s each on 32 vCPUs (AMD EPYC, Intel Xeon).", "single points in VASP, in rev-vdW-DF2, with spin, 3 runs (56 to 108 atoms): 711 to 2,129 s each on 32 vCPUs (AMD EPYC, Intel Xeon).", "single points in VASP, in rev-vdW-DF2, optB88-vdW, BEEF-vdW, 4 runs (16 to 28 atoms): 3,461 to 6,233 s each on 16 vCPUs (AMD EPYC).", "search over packings with the learned potential PET-MAD-S and D3, 2 runs (56 to 60 atoms): 254 to 435 s each on 16 vCPUs (AMD EPYC, Intel Xeon)."]}